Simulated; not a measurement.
{"material": "C2/c Ta₂O₅(100) on R-3m RbSmS₂(10-14)", "family": "junctions of semiconductors and insulators", "design": {"substrate": "RbSmS2", "film": "Ta2O5", "fit": 1}, "method": "One abrupt interface between two stoichiometric slabs in vacuum, at 0 K, with the film strained to the substrate. Indices are on the axes of each space group's standard setting. Each crystal was relaxed beforehand in r²SCAN+rVV10 in VASP. The learned potential PET-MAD ranked its faces and endings, and with D3 chose the arrangement, and but for magnetic metals and some other magnets set the film's thinning and inner displacements and each slab's far face, which DFT holds as they are. r²SCAN+rVV10 in our DFT code (PAW, 480 eV, dipole correction) relaxed up to 6 Å on each side of the interface, and the same atoms of each slab alone, for up to three pairs of endings. The values are those of the pair with the highest work of separation less the cost of its two cuts, which is the potential's less what the bare slabs gain in DFT. Band edges are those of the unstrained bulk crystals in HSE06, plus any spin–orbit shift from r²SCAN in VASP, lined up by the atoms' potentials in each slab's middle, and followed to the interface along any field there.", "check_against_measurements": {"summary": "The valence offsets were compared with published measurements on 103 pairs, whatever face was measured, and the conduction offsets on 40, many of them derived from measured gaps. They were 0.91 and 0.93 eV off (root mean square). Half of the valence offsets were within 0.38 eV, but 19 missed by over 1 eV, and the worst by 3.9 eV. Sorted afterwards, those with a face that is said to be made neutral by a partly filled plane, or with a warning of a field, did no better than predicting no change, and those with a gap of over 6 eV were about 1.2 eV off. The work and the dipole are unchecked. About a fifth of the library was added after this comparison: most of its magnets, ordered alloys and semimetals, every crystal of over 24 atoms, and those with Pr, Nd or a noble gas.", "properties": {"valence offset": {"bar": "missed, with a mean error in a change of 0.92 eV, against a bar of 0.35 and 1.76 for predicting no change", "least_change_taken_as_resolved": "0.95 eV"}, "conduction offset": {"bar": "missed, with a mean error in a change of 0.70 eV, against a bar of 0.35 and 1.42 for predicting no change", "least_change_taken_as_resolved": "0.95 eV"}}}, "known_limit": "Where our DFT code holds a lanthanide's 4f shell in the core, it uses pslibrary's PAW files with an added f projector. That projector was set by agreement with VASP, so a repeat in VASP isn't wholly independent. Our DFT code often warns that a k-mesh, which is shifted off Γ, lacks the crystal's symmetry. For 107 bulk crystals with that warning, the HSE06 gaps were within 0.1 eV of VASP's. Its effect on the slabs is untested.", "warnings": ["The 4f electrons of Sm are held in the core, as for a trivalent atom, by pslibrary's PAW files with an added f projector that was set by agreement with VASP.", "This is the B form of Ta₂O₅, which is made under pressure, and not the form of usual films.", "Nothing tests how far the two crystals would react in time, or whether this interface could be grown. Other faces, endings or oxygen contents can give very different values."], "caution": "Some of these results are doubtful; see the notes after them.", "substrate": {"formula": "RbSmS2", "space_group": "R-3m", "lattice_lengths_A": [4.138, 4.138, 22.897], "face": "(10-14)", "cells_in_the_ending": 1, "outer_planes_before_relaxing": "RbSmS, S at 0.4 Å", "on_the_relaxed_bare_face": "each element's outermost atom lies at a depth of 0.0 Å for Rb, 0.0 Å for S and 0.4 Å for Sm", "hse06_gap_eV": 3.09, "r2scan_rvv10_gap_without_spin_orbit_coupling_eV": 2.55, "spin_orbit_coupling_included": true, "bare_ionisation_energy_eV": 5.2, "bare_electron_affinity_eV": 2.11}, "film": {"formula": "Ta2O5", "space_group": "C2/c", "lattice_lengths_A": [12.798, 4.838, 5.511], "face": "(100)", "cells_in_the_ending": 1, "outer_planes_before_relaxing": "O₂, Ta₂ at 0.8 Å, O₂ at 1.2 Å, O₂ at 2.5 Å", "on_the_relaxed_bare_face": "each element's outermost atom lies at a depth of 0.0 Å for O and 0.8 Å for Ta", "note": "The lattice lengths are the unstrained crystal's, and the bare levels the strained film's.", "hse06_gap_eV": 4.69, "r2scan_rvv10_gap_without_spin_orbit_coupling_eV": 3.68, "spin_orbit_coupling_included": true, "bare_ionisation_energy_eV": 8.74, "bare_electron_affinity_eV": 4.06}, "fit": "4 cells of Ta₂O₅(100) on 3 of RbSmS₂(10-14), with [010] along [3-2-1-1], in 111.8 Å² and 240 atoms; the film is strained by +3.4% and +1.4% in the plane and −1.5% along its normal", "values": {"valence_offset_eV": -2.6, "conduction_offset_eV": -1.01, "work_of_separation_J_per_m2": 0.68, "shortest_distance_across_A": 2.38, "interface_dipole_eV": 0.94, "alignment": "staggered (type II), with the lower conduction edge in Ta₂O₅ and the higher valence edge in RbSmS₂"}, "standard_errors": {}, "definitions": {"valence_offset_eV": "The film's valence edge less the substrate's.", "conduction_offset_eV": "The film's conduction edge less the substrate's.", "work_of_separation_J_per_m2": "The energy to part the interface into two relaxed slabs, with the film still strained.", "shortest_distance_across_A": "The shortest distance between an atom of the substrate and one of the film.", "interface_dipole_eV": "How far joining raises the film's levels against the substrate's, from where a common vacuum level puts them."}, "search": ["the learned potential PET-MAD, with D3's dispersion, relaxed 32 placings, and has a work of separation of 0.74 J/m² for this one", "RbSmS₂ ends, before relaxing and in one cell of its face, in RbSmS, S at 0.4 Å", "Ta₂O₅ ends, before relaxing and in one cell of its face, in O₂, Ta₂ at 0.8 Å, O₂ at 1.2 Å, O₂ at 2.5 Å", "the potential has no spin, and was given Y in place of Sm"], "other_endings": [], "bonding": "shortest distance across 2.38 Å (O–Sm, the film's atom first); contacts within 1.17 times their covalent radii and 0.7 Å of both atoms' shortest: O–Sm 3.6 per nm² at 2.38–2.67 Å, Ta–S 1.8 per nm² at 2.52–2.55 Å, O–Rb 4.5 per nm² at 2.76–3.22 Å, Ta–Rb 1.8 per nm² at 3.43–3.66 Å", "structure": {"cell_A": [[4.138, 9.005, 0.0], [-8.277, 9.005, 0.0], [0.0, 0.0, 48.0]], "symbols": "S Rb Sm S S Rb Sm S S Rb Sm S S Rb Sm S S Rb Sm S S Rb Sm S S Rb Sm S S Rb Sm S S Rb Sm S S Rb Sm S S Rb Sm S S Rb Sm S S Rb Sm S S Rb Sm S S Rb Sm S S Rb Sm S S Rb Sm S S Rb Sm S O O Ta Ta O O O O O O Ta Ta O O O O Ta Ta O O O O O O Ta Ta O O O O Ta Ta O O O O O O Ta Ta O O O O Ta Ta O O O O O O Ta Ta O O O O Ta Ta O O O O O O Ta Ta O O O O Ta Ta O O O O O O Ta Ta O O O O Ta Ta O O O O O O Ta Ta O O O O Ta Ta O O O O O O Ta Ta O O O O Ta Ta O O O O O O Ta Ta O O O O Ta Ta O O O O O O Ta Ta O O O O Ta Ta O O O O O O Ta Ta O O O O Ta Ta O O O O O O Ta Ta O O", "substrate_atoms": 72, "positions_from_the_learned_potential_A": [[-4.14, 11.27, 6.54], [-6.2, 8.54, 6.52], [-2.07, 12.98, 6.96], [-4.14, 5.89, 6.96], [-2.07, 13.09, 9.59], [-4.14, 10.41, 9.69], [-4.14, 14.99, 9.7], [-6.21, 7.82, 9.92], [-4.14, 14.9, 12.47], [-2.07, 12.3, 12.69], [-6.21, 7.8, 12.69], [-0.0, 9.71, 12.9], [-6.21, 7.79, 15.51], [-4.14, 14.21, 15.72], [-4.14, 9.7, 15.72], [-2.07, 11.61, 15.94], [-4.13, 9.66, 18.45], [-6.23, 7.02, 18.85], [-2.08, 11.59, 18.73], [-0.02, 13.43, 18.88], [-1.94, 11.56, 21.38], [-4.26, 8.89, 21.79], [-4.18, 13.1, 21.98], [-2.38, 15.13, 22.13], [0.0, 2.27, 6.54], [2.07, 8.54, 6.52], [-6.21, 12.98, 6.96], [-4.14, 14.89, 6.96], [-6.21, 13.09, 9.59], [0.0, 1.41, 9.69], [-0.0, 5.98, 9.7], [2.07, 7.82, 9.92], [0.0, 5.89, 12.47], [-6.21, 12.3, 12.69], [2.07, 7.8, 12.69], [-4.14, 9.71, 12.9], [2.07, 7.79, 15.51], [0.0, 5.2, 15.72], [0.0, 0.7, 15.72], [-6.21, 11.61, 15.94], [-0.02, 0.66, 18.43], [2.07, 7.01, 18.79], [-6.19, 11.54, 18.73], [-4.16, 13.37, 19.05], [-6.31, 11.4, 21.42], [3.92, 8.83, 21.62], [-0.04, 4.42, 21.61], [2.07, 6.12, 22.05], [0.0, 11.27, 6.54], [-2.06, 8.54, 6.52], [-2.07, 3.98, 6.96], [0.0, 5.89, 6.96], [-2.07, 4.09, 9.59], [0.0, 10.41, 9.69], [-4.14, 5.98, 9.7], [-2.07, 7.82, 9.92], [-4.14, 5.89, 12.47], [-2.07, 3.3, 12.69], [-2.07, 7.8, 12.69], [-0.0, 0.71, 12.9], [-2.07, 7.79, 15.51], [-4.14, 5.2, 15.72], [0.0, 9.7, 15.72], [-2.07, 2.61, 15.94], [0.02, 9.68, 18.44], [-2.06, 7.03, 18.58], [-2.07, 2.58, 18.7], [0.04, 4.4, 18.84], [-2.05, 2.57, 21.4], [-0.04, 8.96, 21.65], [-4.0, 4.42, 21.66], [-2.09, 6.24, 21.53], [-2.13, 6.04, 41.37], [2.51, 9.37, 41.48], [-0.35, 6.47, 40.71], [3.34, 7.8, 40.7], [1.52, 7.09, 40.7], [-1.04, 8.27, 40.8], [3.52, 8.3, 38.89], [-0.6, 5.99, 38.9], [1.15, 7.57, 37.54], [-4.75, 14.98, 37.55], [2.9, 7.84, 37.15], [-0.68, 6.72, 37.15], [-0.13, 10.19, 36.39], [0.65, 5.17, 36.38], [2.71, 6.98, 35.27], [-0.14, 7.49, 35.28], [-0.33, 9.32, 34.51], [1.18, 5.93, 34.5], [1.43, 9.59, 34.12], [-6.1, 13.45, 34.11], [1.06, 6.73, 32.77], [-1.0, 8.84, 32.78], [-1.37, 5.97, 31.43], [3.06, 8.86, 31.44], [0.39, 6.24, 31.04], [-4.23, 16.38, 31.05], [2.52, 6.33, 30.28], [0.2, 8.07, 30.27], [0.19, 5.37, 29.1], [-3.66, 17.15, 29.15], [2.3, 5.46, 28.27], [0.76, 8.83, 28.47], [-1.08, 8.0, 28.0], [1.69, 7.34, 27.98], [0.74, 9.69, 26.75], [1.8, 5.09, 26.45], [-4.58, 15.37, 24.77], [0.84, 7.23, 24.8], [0.4, 9.12, 25.03], [2.0, 5.72, 24.57], [2.22, 9.34, 24.25], [-2.45, 6.33, 24.51], [-0.06, 10.54, 41.37], [0.44, 4.87, 41.48], [1.72, 10.98, 40.71], [1.27, 3.3, 40.7], [-0.55, 2.59, 40.7], [-3.11, 3.77, 40.8], [1.46, 3.8, 38.89], [1.47, 10.49, 38.9], [-0.92, 3.06, 37.54], [-6.82, 10.48, 37.55], [0.83, 3.33, 37.15], [1.39, 11.23, 37.15], [-2.2, 5.68, 36.39], [2.72, 9.67, 36.38], [0.64, 2.47, 35.27], [-2.21, 2.99, 35.28], [-2.4, 4.81, 34.51], [-0.88, 1.43, 34.5], [-0.64, 5.09, 34.12], [-8.17, 8.95, 34.11], [-1.01, 2.22, 32.77], [-3.07, 4.34, 32.78], [0.7, 10.47, 31.43], [0.99, 4.36, 31.44], [2.46, 10.75, 31.04], [-6.3, 11.88, 31.05], [0.45, 1.83, 30.28], [-1.87, 3.57, 30.27], [2.27, 9.86, 29.17], [-5.78, 12.65, 29.13], [0.31, 0.97, 28.46], [-1.33, 4.32, 28.37], [-3.16, 3.48, 28.02], [-0.36, 2.81, 27.99], [-1.49, 4.94, 26.58], [3.71, 9.39, 26.76], [-6.77, 10.92, 25.1], [-1.23, 2.68, 25.05], [-1.8, 4.51, 24.74], [-0.28, 1.0, 25.04], [-0.17, 4.77, 23.86], [-0.3, 10.62, 24.13], [-5.23, 12.79, 41.37], [-4.74, 7.12, 41.48], [-3.45, 13.23, 40.71], [-3.9, 5.55, 40.7], [-1.58, 13.85, 40.7], [-4.15, 15.03, 40.8], [-3.72, 6.05, 38.89], [-3.7, 12.75, 38.9], [-1.96, 14.32, 37.54], [0.42, 12.73, 37.55], [-4.34, 5.58, 37.15], [-3.78, 13.48, 37.15], [-3.23, 16.94, 36.39], [-2.45, 11.92, 36.38], [-0.39, 13.73, 35.27], [-3.24, 14.25, 35.28], [-3.43, 16.07, 34.51], [-1.92, 12.68, 34.5], [-5.81, 7.34, 34.12], [-0.93, 11.2, 34.11], [-2.05, 13.48, 32.77], [-4.1, 15.59, 32.78], [-4.47, 12.73, 31.43], [-4.18, 6.61, 31.44], [-2.71, 13.0, 31.04], [-3.19, 5.13, 31.05], [-0.58, 13.08, 30.28], [-2.9, 14.82, 30.27], [-2.89, 12.12, 29.14], [-2.63, 5.88, 29.16], [-0.79, 12.25, 28.38], [-2.38, 15.61, 28.31], [-4.2, 14.77, 27.98], [-1.41, 14.08, 27.99], [-6.57, 7.27, 26.55], [-1.3, 11.79, 26.54], [-3.68, 4.06, 24.02], [-1.9, 14.07, 25.03], [-2.54, 15.87, 24.61], [-1.33, 12.28, 24.73], [-4.92, 7.41, 24.23], [-5.42, 12.95, 23.97], [-7.3, 8.29, 41.37], [-2.67, 11.62, 41.48], [-5.52, 8.73, 40.71], [-1.83, 10.05, 40.7], [-3.65, 9.34, 40.7], [-6.22, 10.52, 40.8], [-1.65, 10.56, 38.89], [-5.77, 8.24, 38.9], [-4.03, 9.82, 37.54], [-1.65, 8.23, 37.55], [-2.27, 10.09, 37.15], [-5.85, 8.98, 37.15], [-5.3, 12.44, 36.39], [-4.52, 7.42, 36.38], [-2.46, 9.23, 35.27], [-5.31, 9.74, 35.28], [-5.5, 11.57, 34.51], [-3.99, 8.18, 34.5], [-3.74, 11.84, 34.12], [-3.0, 6.7, 34.11], [-4.12, 8.98, 32.77], [-6.17, 11.09, 32.78], [-6.54, 8.22, 31.43], [-2.11, 11.12, 31.44], [-4.78, 8.5, 31.04], [-1.12, 9.63, 31.05], [-2.65, 8.58, 30.28], [-4.97, 10.32, 30.27], [-4.99, 7.63, 29.16], [-0.6, 10.39, 29.16], [-2.82, 7.73, 28.49], [-4.41, 11.08, 28.45], [-6.23, 10.23, 27.98], [-3.43, 9.61, 28.0], [-4.48, 11.9, 26.7], [-3.62, 7.26, 26.82], [-1.5, 8.65, 25.15], [-4.12, 9.69, 24.78], [-4.94, 11.37, 24.99], [-3.24, 7.89, 25.13], [-3.07, 11.93, 24.09], [-7.51, 8.62, 24.17]], "relaxed_positions_A": [[-4.14, 11.27, 6.54], [-6.2, 8.54, 6.52], [-2.07, 12.98, 6.96], [-4.14, 5.89, 6.96], [-2.07, 13.09, 9.59], [-4.14, 10.41, 9.69], [-4.14, 14.99, 9.7], [-6.21, 7.82, 9.92], [-4.14, 14.9, 12.47], [-2.07, 12.3, 12.69], [-6.21, 7.8, 12.69], [0.0, 9.71, 12.9], [-6.21, 7.79, 15.51], [-4.14, 14.21, 15.72], [-4.14, 9.7, 15.72], [-2.07, 11.61, 15.94], [-4.12, 9.66, 18.56], [-6.25, 7.09, 18.85], [-2.08, 11.61, 18.78], [-0.01, 13.53, 18.95], [-1.91, 11.63, 21.55], [-4.24, 8.95, 21.88], [-4.18, 13.16, 22.09], [-2.38, 15.28, 22.24], [0.0, 2.27, 6.54], [2.07, 8.54, 6.52], [-6.21, 12.98, 6.96], [-4.14, 14.89, 6.96], [-6.21, 13.09, 9.59], [0.0, 1.41, 9.69], [-0.0, 5.98, 9.7], [2.07, 7.82, 9.92], [0.0, 5.89, 12.47], [-6.21, 12.3, 12.69], [2.07, 7.8, 12.69], [-4.14, 9.71, 12.9], [2.07, 7.79, 15.51], [0.0, 5.2, 15.72], [0.0, 0.7, 15.72], [-6.21, 11.61, 15.94], [-0.03, 0.67, 18.54], [2.08, 7.07, 18.81], [-6.19, 11.56, 18.78], [-4.16, 13.46, 19.18], [-6.32, 11.42, 21.58], [3.91, 8.92, 21.71], [-0.03, 4.52, 21.68], [2.08, 6.26, 22.23], [0.0, 11.27, 6.54], [-2.06, 8.54, 6.52], [-2.07, 3.98, 6.96], [0.0, 5.89, 6.96], [-2.07, 4.09, 9.59], [0.0, 10.41, 9.69], [-4.14, 5.98, 9.7], [-2.07, 7.82, 9.92], [-4.14, 5.89, 12.47], [-2.07, 3.3, 12.69], [-2.07, 7.8, 12.69], [0.0, 0.71, 12.9], [-2.07, 7.79, 15.51], [-4.14, 5.2, 15.72], [0.0, 9.7, 15.72], [-2.07, 2.61, 15.94], [0.02, 9.7, 18.55], [-2.04, 7.09, 18.61], [-2.06, 2.6, 18.74], [0.05, 4.49, 18.9], [-2.06, 2.66, 21.58], [-0.0, 9.05, 21.76], [-4.03, 4.58, 21.72], [-2.05, 6.42, 21.65], [-2.14, 6.07, 41.5], [2.5, 9.41, 41.62], [-0.36, 6.51, 40.84], [3.33, 7.84, 40.84], [1.51, 7.13, 40.83], [-1.05, 8.31, 40.94], [3.52, 8.34, 39.03], [-0.61, 6.03, 39.04], [1.14, 7.6, 37.68], [-4.76, 15.02, 37.68], [2.89, 7.87, 37.28], [-0.69, 6.76, 37.29], [-0.14, 10.22, 36.53], [0.64, 5.21, 36.51], [2.7, 7.01, 35.4], [-0.15, 7.53, 35.42], [-0.34, 9.35, 34.65], [1.18, 5.97, 34.63], [1.42, 9.63, 34.26], [-6.11, 13.49, 34.25], [1.05, 6.76, 32.91], [-1.01, 8.88, 32.91], [-1.38, 6.01, 31.56], [3.05, 8.9, 31.57], [0.38, 6.28, 31.17], [-4.24, 16.42, 31.18], [2.51, 6.37, 30.42], [0.19, 8.11, 30.4], [0.18, 5.41, 29.25], [-3.68, 17.19, 29.3], [2.28, 5.5, 28.4], [0.74, 8.88, 28.6], [-1.09, 8.04, 28.15], [1.67, 7.38, 28.13], [0.73, 9.75, 26.9], [1.77, 5.13, 26.62], [-4.59, 15.4, 24.94], [0.82, 7.28, 24.99], [0.39, 9.16, 25.17], [1.98, 5.77, 24.7], [2.19, 9.4, 24.39], [-2.46, 6.36, 24.62], [-0.07, 10.58, 41.5], [0.43, 4.9, 41.62], [1.71, 11.01, 40.84], [1.26, 3.34, 40.84], [-0.56, 2.63, 40.83], [-3.12, 3.81, 40.94], [1.45, 3.84, 39.03], [1.46, 10.53, 39.04], [-0.93, 3.1, 37.68], [-6.83, 10.51, 37.68], [0.82, 3.37, 37.28], [1.38, 11.26, 37.29], [-2.2, 5.72, 36.53], [2.71, 9.71, 36.51], [0.63, 2.51, 35.4], [-2.22, 3.03, 35.42], [-2.4, 4.85, 34.65], [-0.89, 1.47, 34.63], [-0.65, 5.13, 34.26], [-8.18, 8.98, 34.25], [-1.02, 2.26, 32.91], [-3.08, 4.37, 32.91], [0.69, 10.51, 31.56], [0.98, 4.4, 31.57], [2.45, 10.78, 31.17], [-6.31, 11.92, 31.18], [0.45, 1.87, 30.42], [-1.88, 3.6, 30.4], [2.26, 9.9, 29.32], [-5.79, 12.69, 29.28], [0.28, 1.01, 28.58], [-1.35, 4.37, 28.5], [-3.18, 3.54, 28.16], [-0.38, 2.85, 28.13], [-1.48, 5.0, 26.72], [3.71, 9.41, 26.89], [-6.78, 10.93, 25.26], [-1.22, 2.73, 25.22], [-1.79, 4.55, 24.88], [-0.29, 1.04, 25.16], [-0.14, 4.84, 24.04], [-0.35, 10.65, 24.26], [-5.24, 12.83, 41.5], [-4.74, 7.16, 41.62], [-3.46, 13.26, 40.84], [-3.91, 5.59, 40.84], [-1.59, 13.88, 40.83], [-4.16, 15.06, 40.94], [-3.73, 6.09, 39.03], [-3.71, 12.78, 39.04], [-1.97, 14.36, 37.68], [0.42, 12.77, 37.68], [-4.35, 5.62, 37.28], [-3.79, 13.52, 37.29], [-3.24, 16.98, 36.53], [-2.46, 11.96, 36.51], [-0.4, 13.77, 35.4], [-3.25, 14.28, 35.42], [-3.44, 16.11, 34.65], [-1.93, 12.72, 34.63], [-5.82, 7.38, 34.26], [-0.93, 11.23, 34.25], [-2.06, 13.52, 32.91], [-4.11, 15.63, 32.91], [-4.48, 12.76, 31.56], [-4.19, 6.65, 31.57], [-2.72, 13.03, 31.17], [-3.2, 5.16, 31.18], [-0.59, 13.12, 30.42], [-2.91, 14.86, 30.4], [-2.91, 12.16, 29.28], [-2.65, 5.92, 29.31], [-0.81, 12.29, 28.49], [-2.4, 15.67, 28.43], [-4.22, 14.82, 28.12], [-1.43, 14.12, 28.13], [-6.57, 7.32, 26.69], [-1.31, 11.84, 26.67], [-3.68, 4.08, 24.25], [-1.94, 14.11, 25.14], [-2.56, 15.91, 24.71], [-1.34, 12.32, 24.84], [-4.93, 7.46, 24.38], [-5.5, 13.01, 24.14], [-7.31, 8.33, 41.5], [-2.68, 11.66, 41.62], [-5.53, 8.76, 40.84], [-1.84, 10.09, 40.84], [-3.66, 9.38, 40.83], [-6.22, 10.56, 40.94], [-1.66, 10.59, 39.03], [-5.78, 8.28, 39.04], [-4.04, 9.85, 37.68], [-1.65, 8.26, 37.68], [-2.28, 10.12, 37.28], [-5.86, 9.01, 37.29], [-5.31, 12.47, 36.53], [-4.53, 7.46, 36.51], [-2.47, 9.27, 35.4], [-5.32, 9.78, 35.42], [-5.51, 11.6, 34.65], [-4.0, 8.22, 34.63], [-3.75, 11.88, 34.26], [-3.0, 6.73, 34.25], [-4.13, 9.01, 32.91], [-6.18, 11.13, 32.91], [-6.55, 8.26, 31.56], [-2.12, 11.15, 31.57], [-4.79, 8.53, 31.17], [-1.13, 9.66, 31.18], [-2.66, 8.62, 30.42], [-4.98, 10.36, 30.4], [-5.0, 7.68, 29.3], [-0.62, 10.44, 29.3], [-2.84, 7.76, 28.62], [-4.44, 11.13, 28.57], [-6.25, 10.27, 28.13], [-3.46, 9.65, 28.14], [-4.51, 11.94, 26.84], [-3.62, 7.27, 26.95], [-1.51, 8.67, 25.36], [-4.11, 9.73, 24.95], [-4.95, 11.41, 25.1], [-3.25, 7.92, 25.26], [-3.12, 11.98, 24.24], [-7.55, 8.64, 24.29]], "largest_force_eV_per_A": 0.074}, "notes_on_the_results": {"warnings": ["The joined cell has rearranged, moving an atom of O in Ta₂O₅ by 1.3 Å, and another search could end elsewhere."]}, "run_times": ["structure search with the learned potential PET-MAD and D3 (240 atoms): 898 s on 16 vCPUs (AMD EPYC).", "r²SCAN+rVV10 potentials and edges of a bulk crystal in our DFT code, 2 runs (4 to 14 atoms): 9 to 11 s each on 16 vCPUs (AMD EPYC, Intel Xeon).", "HSE06 band edges of a bulk crystal in our DFT code (4 atoms): 29 s on 16 vCPUs (AMD EPYC).", "HSE06 band edges of a bulk crystal in our DFT code (14 atoms): 10 s on 16 vCPUs (AMD EPYC).", "r²SCAN+rVV10 relaxation of a slab in our DFT code, 3 runs (72 to 240 atoms): 264 to 2,435 s each on 16 vCPUs (Intel Xeon).", "r²SCAN+rVV10 single point of a slab in our DFT code, 3 runs (72 to 240 atoms): 22 to 181 s each on 16 vCPUs (AMD EPYC, Intel Xeon)."]}